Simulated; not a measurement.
{"property": "ideal shear strength", "host": "NiSi2", "host_structure": "fluorite-type", "load": "shear on (0 0 1) along [1 0 0]", "series": ["Ideal strengths of fluorite-type NiSi2", "The ideal strength of fluorite-type crystals in shear on (0 0 1) along [1 0 0]"], "definition": "The crystal's (0 0 1) planes, whose normal is z, are sheared evenly towards [1 0 0], which is x, with its atoms and the other five stresses relaxed. The ideal strength is the first peak of the true stress against the engineering strain, along a path that keeps the cell's periodicity and the symmetry that the load leaves. It is an upper bound for a crystal with no defects, and real ones usually fail far below it.", "method": "r²SCAN, PBEsol and RPBE each relaxed the crystal and followed its own path, in VASP 6.6.1 (a patched build), in a cell of 3 atoms with 4,096 k-points and Methfessel–Paxton smearing of 0.2 eV. All values are from plane waves to 600 eV and the PAW datasets Ni_sv_GW and Si. Stresses were corrected for the basis's Pulay stress. An optimiser of ours relaxed whatever the load's symmetry leaves free, until what was left should change the stress by about 1% or 0.02 GPa, though a point, even the peak, can be some 6% high where the crystal is about to give way. The highest point was then nudged, within that symmetry, and relaxed again more tightly. A fall of under 2% or 0.12 GPa isn't counted as a peak. The peak is the highest calculated point, so its strain can be off by half a step, and its stress can be about 2% low. The runs had no spin, and at the highest stress a start from parallel moments found no lower state. r²SCAN's path was tested near its highest stress, and further back if it was unstable there. The test took the phonons by finite displacements (Phonopy), at the 8 wavevectors of a supercell of 24 atoms with 192 k-points, and long waves in every direction from the elastic constants under that stress. It misses instabilities at other wavevectors, and any that has healed by that strain. Wavevectors are in the conventional cell's reciprocal vectors. There is no spin–orbit coupling, zero-point motion or temperature.", "known_errors": "On the cases calculated so far, the main method missed its check against published measurements, most of them taken from abstracts or at second hand: a crystal's lowest limit in shear differed from the stress at an indenter's first pop-in by 38% (1.9 GPa) at the median of 22 crystals, and was the higher in 12, and the order was right in 83% of the pairs whose measurements differ by over 30%. In a sample of cases, a finer k-mesh with less smearing moved most peaks by under 1%, but several metals' by up to 7%. Where a curve pauses, the mesh can also decide whether that pause counts as the first peak, and so change the value severalfold. Single points in a second code, our DFT code, on the same structures gave most peak stresses within 2%, and all over 1 GPa within 6%. A metal's first slope is less certain than its peak. ", "peak_stress_GPa": {"r2SCAN": 11.2, "PBEsol": 9.51, "RPBE": 8.3}, "agreement": "The methods span 2.9 GPa, or 30% of their mean size.", "strain_at_the_peak_percent": {"r2SCAN": 24.5, "PBEsol": 24.5, "RPBE": 24.5}, "how_the_path_ends": {"r2SCAN, PBEsol and RPBE": "The stress passes through a smooth peak."}, "earlier_instability": "In r²SCAN no tested phonon or long wave is clearly unstable at a strain of 17.5%, where the stress is 97% of its highest.", "peak_stress_over_modulus_under_this_load_r2SCAN": 0.109, "unstrained_crystal": {"space_group": "Fm-3m (225)", "conventional_cell_to_which_the_indices_refer": {"r2SCAN": {"a_ang": 5.384}, "PBEsol": {"a_ang": 5.393}, "RPBE": {"a_ang": 5.475}}, "modulus_under_this_load_from_the_elastic_constants_r2SCAN_GPa": 102, "the_same_from_a_parabola_through_the_path's_first_three_points_r2SCAN_GPa": 107, "structure_r2SCAN": {"cell_ang": [[0.0, 2.692, 2.692], [2.692, 0.0, 2.692], [2.692, 2.692, 0.0]], "atoms_ang": ["Ni 0.000 0.000 0.000", "Si 1.346 1.346 1.346", "Si 4.038 4.038 4.038"]}}, "path_r2SCAN": {"columns": ["strain_percent", "stress_GPa", "energy_meV_per_atom", "volume_change_percent", "strain_along_z_percent", "the_Si–Si_bond_that_stretches_most_ang"], "rows": ["0.0 | 0.0 | 0.0 | 0.0 | 0.0 | 2.692", "1.4 | 1.4 | 0.8 | 0.0 | 0.1 | 2.708", "3.5 | 3.18 | 4.8 | 0.1 | 0.3 | 2.729", "7.0 | 5.36 | 16.9 | 0.2 | 1.1 | 2.75", "10.5 | 7.55 | 35.1 | 0.4 | 1.8 | 2.773", "14.0 | 9.48 | 58.9 | 0.7 | 2.2 | 2.817", "17.5 | 10.8 | 88.0 | 1.1 | 2.2 | 2.882", "19.2 | 11.0 | 103.5 | 1.4 | 2.1 | 2.921", "20.1 | 10.9 | 111.2 | 1.5 | 2.0 | 2.942", "21.0 | 10.8 | 118.8 | 1.6 | 1.8 | 2.962", "24.5 | 11.2 | 150.5 | 2.0 | 1.5 | 3.032", "28.0 | 11.0 | 183.0 | 2.3 | 1.0 | 3.104", "31.5 | 10.8 | 215.0 | 2.5 | 0.5 | 3.174"]}, "tests_of_stability_r2SCAN": {"columns": ["strain_percent", "lowest_phonon", "stiffness_of_the_softest_long_wave_GPa"], "rows": ["17.5 | 2.67 THz at q = (0.5, 0.5, -0.5) | 20.1"]}, "path_PBEsol_strain_percent_and_stress_GPa": "0.0 0.0; 1.4 1.12; 3.5 2.65; 7.0 4.78; 10.5 6.64; 14.0 8.36; 17.5 9.3; 19.2 9.3; 20.1 9.22; 21.0 9.24; 24.5 9.51; 26.2 9.25; 28.0 9.03", "path_RPBE_strain_percent_and_stress_GPa": "0.0 0.0; 1.4 0.96; 3.5 2.39; 7.0 4.42; 10.5 5.95; 14.0 7.36; 17.5 8.01; 19.2 8.02; 20.1 7.98; 21.0 8.0; 24.5 8.3; 26.2 8.14; 28.0 7.92", "at_the_highest_stress_r2SCAN": {"space_group": "C2/m (12)", "stresses_xx_yy_zz_yz_xz_xy_GPa_tension_positive": [0.0, 0.0, 0.0, 0.0, 11.2, 0.0], "bonds_in_the_cell_with_their_lengths_unstrained_and_here_ang": ["1 Si–Si: 2.69 to 3.03", "4 Ni–Si: 2.33 to 2.47", "2 Si–Si: 2.69 to 2.83", "2 Si–Si: 2.69 to 2.70", "4 Ni–Si: 2.33 to 2.28", "1 Si–Si: 2.69 to 2.39"], "structure": {"cell_ang": [[0.659, 2.713, 2.732], [3.343, 0.0, 2.732], [2.684, 2.713, 0.0]], "atoms_ang": ["Ni 0.000 0.000 0.000", "Si 1.672 1.197 1.366", "Si 5.015 4.229 4.098"]}}, "run_times": ["r²SCAN relaxation of the crystal, in VASP (3 atoms): 333 s on 16 vCPUs (AMD EPYC).", "r²SCAN relaxations along the path, in VASP, 4 runs (3 atoms): 1,309 to 1,484 s each on 16 vCPUs (AMD EPYC, Intel Xeon).", "r²SCAN single point at the peak, and a trial of moments, in VASP (3 atoms): 608 s on 16 vCPUs (AMD EPYC).", "r²SCAN phonons and stiffness of the unstrained crystal, in VASP (24 atoms): 1,979 s on 32 vCPUs (AMD EPYC).", "r²SCAN phonons and stiffness of the strained crystal, in VASP (24 atoms): 6,323 s on 32 vCPUs (AMD EPYC).", "PBEsol relaxation of the crystal, in VASP (3 atoms): 32 s on 16 vCPUs (AMD EPYC).", "PBEsol relaxations along the path, in VASP (3 atoms): 1,384 s on 16 vCPUs (AMD EPYC).", "RPBE relaxation of the crystal, in VASP (3 atoms): 24 s on 16 vCPUs (AMD EPYC).", "RPBE relaxations along the path, in VASP (3 atoms): 1,334 s on 16 vCPUs (AMD EPYC)."]}